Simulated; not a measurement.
{"material": "Cm ScAl₃N₄(010) [wurtzite (11-20)] on R-3 ZnSnF₆(01-12)", "family": "junctions of semiconductors and insulators", "design": {"substrate": "ZnSnF6", "film": "ScAl3N4", "fit": 1}, "method": "One abrupt interface between two stoichiometric slabs in vacuum, at 0 K, with the film strained to the substrate. Indices are on the axes of each space group's standard setting. Each crystal was relaxed beforehand in r²SCAN+rVV10 in VASP. The learned potential PET-MAD ranked its faces and endings, and with D3 chose the arrangement, and but for magnetic metals and some other magnets set the film's thinning and inner displacements and each slab's far face, which DFT holds as they are. r²SCAN+rVV10 in our DFT code (PAW, 480 eV, dipole correction) relaxed up to 6 Å on each side of the interface, and the same atoms of each slab alone, for up to three pairs of endings. The values are those of the pair with the highest work of separation less the cost of its two cuts, which is the potential's less what the bare slabs gain in DFT. Band edges are those of the unstrained bulk crystals in HSE06, plus any spin–orbit shift from r²SCAN in VASP, lined up by the atoms' potentials in each slab's middle, and followed to the interface along any field there.", "check_against_measurements": {"summary": "The valence offsets were compared with published measurements on 103 pairs, whatever face was measured, and the conduction offsets on 40, many of them derived from measured gaps. They were 0.91 and 0.93 eV off (root mean square). Half of the valence offsets were within 0.38 eV, but 19 missed by over 1 eV, and the worst by 3.9 eV. Sorted afterwards, those with a face that is said to be made neutral by a partly filled plane, or with a warning of a field, did no better than predicting no change, and those with a gap of over 6 eV were about 1.2 eV off. The work and the dipole are unchecked. About a fifth of the library was added after this comparison: most of its magnets, ordered alloys and semimetals, every crystal of over 24 atoms, and those with Pr, Nd or a noble gas.", "properties": {"valence offset": {"bar": "missed, with a mean error in a change of 0.92 eV, against a bar of 0.35 and 1.76 for predicting no change", "least_change_taken_as_resolved": "0.95 eV"}, "conduction offset": {"bar": "missed, with a mean error in a change of 0.70 eV, against a bar of 0.35 and 1.42 for predicting no change", "least_change_taken_as_resolved": "0.95 eV"}}}, "known_limit": "Our DFT code often warns that a k-mesh, which is shifted off Γ, lacks the crystal's symmetry. For 107 bulk crystals with that warning, the HSE06 gaps were within 0.1 eV of VASP's. Its effect on the slabs is untested.", "warnings": ["ScAl₃N₄ is a small ordered cell, which stands for a crystal whose mixed atoms are usually disordered. Its gap and band edges may differ from a random one's by a few tenths of an eV.", "Nothing tests how far the two crystals would react in time, or whether this interface could be grown. Other faces, endings or oxygen contents can give very different values."], "caution": "Some of these results are doubtful; see the notes after them.", "substrate": {"formula": "ZnSnF6", "space_group": "R-3", "lattice_lengths_A": [5.0, 5.0, 13.991], "face": "(01-12)", "cells_in_the_ending": 1, "outer_planes_before_relaxing": "F, F₂ at 1.3 Å, ZnSn at 1.8 Å, F₂ at 2.4 Å (the cut goes through a plane of F₂, and leaves it partly filled, with F)", "on_the_relaxed_bare_face": "each element's outermost atom lies at a depth of 0.0 Å for F, 1.7 Å for Sn and 2.0 Å for Zn", "hse06_gap_eV": 6.33, "r2scan_rvv10_gap_without_spin_orbit_coupling_eV": 4.55, "spin_orbit_coupling_included": true, "bare_ionisation_energy_eV": 11.96, "bare_electron_affinity_eV": 5.64}, "film": {"formula": "ScAl3N4", "space_group": "Cm", "lattice_lengths_A": [11.554, 3.202, 5.592], "face": "(010)", "cells_in_the_ending": 1, "outer_planes_before_relaxing": "ScAl₃N₄, ScAl₃N₄ at 1.6 Å", "on_the_relaxed_bare_face": "each element's outermost atom lies at a depth of 0.0 Å for Sc, 0.1 Å for N and 0.4 Å for Al", "note": "The lattice lengths are the unstrained crystal's, and the bare levels the strained film's.", "hse06_gap_eV": 5.04, "r2scan_rvv10_gap_without_spin_orbit_coupling_eV": 4.23, "spin_orbit_coupling_included": false, "bare_ionisation_energy_eV": 6.01, "bare_electron_affinity_eV": 0.97}, "fit": "1 cell of ScAl₃N₄(010) on 2 of ZnSnF₆(01-12), with [001] along [01-1-1], in 54.8 Å² and 176 atoms; the film is strained by −1.1% and −1.9% in the plane and +1.4% along its normal", "values": {"valence_offset_eV": 2.59, "conduction_offset_eV": 1.3, "work_of_separation_J_per_m2": 2.13, "shortest_distance_across_A": 1.74, "interface_dipole_eV": -3.37, "alignment": "staggered (type II), with the lower conduction edge in ZnSnF₆ and the higher valence edge in ScAl₃N₄"}, "standard_errors": {}, "definitions": {"valence_offset_eV": "The film's valence edge less the substrate's.", "conduction_offset_eV": "The film's conduction edge less the substrate's.", "work_of_separation_J_per_m2": "The energy to part the interface into two relaxed slabs, with the film still strained.", "shortest_distance_across_A": "The shortest distance between an atom of the substrate and one of the film.", "interface_dipole_eV": "How far joining raises the film's levels against the substrate's, from where a common vacuum level puts them."}, "search": ["the learned potential PET-MAD, with D3's dispersion, relaxed 32 placings, and has a work of separation of 2.18 J/m² for this one", "ZnSnF₆ ends, before relaxing and in one cell of its face, in F, F₂ at 1.3 Å, ZnSn at 1.8 Å, F₂ at 2.4 Å (the cut goes through a plane of F₂, and leaves it partly filled, with F)", "ScAl₃N₄ ends, before relaxing and in one cell of its face, in ScAl₃N₄, ScAl₃N₄ at 1.6 Å", "ScAl₃N₄'s indices are on its ordered cell's axes, and its (010) is the (11-20) face of its parent wurtzite"], "other_endings": [], "bonding": "shortest distance across 1.74 Å (Al–F, the film's atom first); contacts within 1.17 times their covalent radii and 0.7 Å of both atoms' shortest: Al–F 7.3 per nm² at 1.74–2.06 Å, N–Sn 3.6 per nm² at 2.07–2.16 Å, Sc–F 5.5 per nm² at 2.11–2.47 Å, N–Zn 3.6 per nm² at 2.11–2.14 Å", "structure": {"cell_A": [[0.0, 5.485, 0.0], [-10.0, 0.0, 0.0], [0.0, 0.0, 50.4]], "symbols": "F F F Zn Sn F F F F F F Zn Sn F F F F F F Zn Sn F F F F F F Zn Sn F F F F F F Zn Sn F F F F F F Zn Sn F F F F F F Zn Sn F F F F F F Zn Sn F F F F F F Zn Sn F F F F F F Zn Sn F F F Sc Al Al Al N N N N Sc Al Al Al N N N N Sc Al Al Al N N N N Sc Al Al Al N N N N Sc Al Al Al N N N N Sc Al Al Al N N N N Sc Al Al Al N N N N Sc Al Al Al N N N N Sc Al Al Al N N N N Sc Al Al Al N N N N Sc Al Al Al N N N N Sc Al Al Al N N N N", "substrate_atoms": 80, "positions_from_the_learned_potential_A": [[-1.79, 4.76, 6.86], [-3.51, 2.9, 8.11], [-4.15, 0.16, 8.17], [-9.99, 1.8, 8.81], [-2.52, 4.57, 8.6], [-0.96, 3.46, 9.19], [-1.63, 0.79, 9.2], [-3.17, 4.37, 10.48], [-4.21, 1.62, 10.62], [-0.87, 5.19, 11.85], [-1.59, 2.42, 11.86], [-2.5, 4.13, 12.41], [-0.0, 1.39, 12.41], [-3.39, 0.37, 12.95], [-4.13, 3.08, 12.96], [-0.74, 1.16, 14.23], [-1.76, 3.89, 14.27], [-3.37, 1.98, 15.54], [-4.11, 4.69, 15.55], [-0.0, 0.93, 16.09], [-2.5, 3.67, 16.09], [-0.89, 2.65, 16.63], [-1.63, 5.36, 16.64], [-3.24, 3.44, 17.91], [-4.26, 0.69, 17.95], [-0.87, 4.26, 19.23], [-1.61, 1.48, 19.23], [-2.51, 3.2, 19.75], [-0.0, 0.46, 19.77], [-3.35, 4.95, 20.23], [-4.13, 2.12, 20.38], [-0.65, 0.2, 21.64], [-1.81, 2.93, 21.64], [-3.16, 0.98, 23.18], [-3.84, 4.08, 22.63], [-5.04, 5.46, 23.53], [-2.52, 2.84, 23.48], [-0.62, 1.95, 23.61], [-1.59, 4.59, 23.96], [-4.42, 3.31, 24.69], [-6.79, 4.76, 6.86], [-8.51, 2.9, 8.11], [-9.15, 0.16, 8.17], [-4.99, 1.8, 8.81], [-7.52, 4.57, 8.6], [-5.96, 3.46, 9.19], [-6.63, 0.79, 9.2], [-8.17, 4.37, 10.48], [-9.21, 1.62, 10.62], [-5.87, 5.19, 11.85], [-6.59, 2.42, 11.86], [-7.5, 4.13, 12.41], [-5.0, 1.39, 12.41], [-8.39, 0.37, 12.95], [-9.13, 3.08, 12.96], [-5.74, 1.16, 14.23], [-6.76, 3.89, 14.27], [-8.37, 1.98, 15.54], [-9.11, 4.69, 15.55], [-5.0, 0.93, 16.09], [-7.5, 3.67, 16.09], [-5.89, 2.65, 16.63], [-6.63, 5.36, 16.64], [-8.24, 3.44, 17.91], [-9.26, 0.69, 17.95], [-5.87, 4.26, 19.23], [-6.61, 1.48, 19.23], [-7.52, 3.22, 19.74], [-5.0, 0.45, 19.76], [-8.36, 4.96, 20.25], [-9.13, 2.15, 20.33], [-5.67, 0.08, 21.6], [-6.78, 3.21, 21.62], [-8.26, 1.08, 22.77], [-8.93, 3.9, 22.65], [-9.78, 5.48, 23.51], [-7.46, 2.76, 23.42], [-5.6, 1.87, 23.23], [-7.04, 4.8, 24.26], [-9.16, 3.35, 24.91], [-7.71, 3.0, 43.54], [-5.47, 4.78, 42.96], [-2.92, 3.31, 43.1], [-0.35, 4.7, 43.06], [-7.23, 4.95, 43.27], [-4.72, 3.15, 43.18], [-2.1, 4.85, 43.47], [-9.65, 3.06, 43.19], [-2.73, 0.38, 41.83], [-0.3, 2.2, 41.69], [-7.84, 0.35, 41.74], [-5.31, 2.17, 41.69], [-2.21, 2.35, 41.7], [-9.78, 0.35, 41.68], [-7.16, 2.08, 41.81], [-4.8, 0.36, 41.63], [-7.77, 3.07, 40.13], [-5.37, 4.97, 40.03], [-2.82, 3.15, 40.07], [-0.3, 4.92, 40.05], [-7.27, 5.07, 40.08], [-4.78, 3.12, 40.07], [-2.17, 4.87, 40.14], [-9.84, 3.08, 40.05], [-2.79, 0.35, 38.47], [-0.39, 2.23, 38.46], [-7.83, 0.4, 38.47], [-5.29, 2.2, 38.47], [-2.29, 2.33, 38.47], [-9.78, 0.39, 38.46], [-7.15, 2.11, 38.47], [-4.86, 0.35, 38.46], [-7.79, 3.09, 36.84], [-5.39, 4.98, 36.84], [-2.83, 3.14, 36.84], [-0.29, 4.94, 36.84], [-7.29, 5.07, 36.84], [-4.78, 3.14, 36.84], [-2.15, 4.85, 36.84], [-9.86, 3.09, 36.84], [-2.79, 0.35, 35.22], [-0.39, 2.23, 35.22], [-7.83, 0.4, 35.22], [-5.29, 2.2, 35.22], [-2.29, 2.33, 35.22], [-9.78, 0.39, 35.22], [-7.15, 2.11, 35.22], [-4.86, 0.35, 35.22], [-7.79, 3.09, 33.6], [-5.39, 4.98, 33.6], [-2.83, 3.14, 33.6], [-0.29, 4.94, 33.6], [-7.29, 5.07, 33.6], [-4.78, 3.14, 33.6], [-2.15, 4.85, 33.6], [-9.86, 3.09, 33.6], [-2.79, 0.35, 31.98], [-0.39, 2.23, 31.97], [-7.83, 0.4, 31.98], [-5.29, 2.2, 31.98], [-2.29, 2.33, 31.98], [-9.78, 0.39, 31.97], [-7.15, 2.11, 31.98], [-4.86, 0.35, 31.97], [-7.77, 3.09, 30.32], [-5.37, 4.97, 30.36], [-2.84, 3.14, 30.36], [-0.29, 4.93, 30.36], [-7.27, 5.08, 30.36], [-4.79, 3.13, 30.38], [-2.16, 4.86, 30.34], [-9.83, 3.1, 30.4], [-2.76, 0.35, 28.69], [-0.37, 2.23, 28.81], [-7.82, 0.39, 28.73], [-5.3, 2.18, 28.77], [-2.26, 2.33, 28.76], [-9.76, 0.39, 28.76], [-7.17, 2.12, 28.65], [-4.83, 0.35, 28.77], [-7.82, 3.1, 26.99], [-5.29, 4.94, 27.14], [-2.78, 3.14, 27.13], [-0.26, 4.95, 27.12], [-7.19, 5.04, 27.15], [-4.72, 3.11, 27.24], [-2.13, 4.88, 27.02], [-9.86, 3.1, 27.27], [-2.7, 0.29, 25.32], [-0.3, 2.2, 25.63], [-7.75, 0.38, 25.6], [-5.21, 2.12, 25.69], [-2.18, 2.28, 25.53], [-9.6, 0.46, 25.6], [-7.03, 2.08, 25.33], [-4.7, 0.36, 25.58]], "relaxed_positions_A": [[-1.79, 4.76, 6.86], [-3.51, 2.9, 8.11], [-4.15, 0.16, 8.17], [-9.99, 1.8, 8.81], [-2.52, 4.57, 8.6], [-0.96, 3.46, 9.19], [-1.63, 0.79, 9.2], [-3.17, 4.37, 10.48], [-4.21, 1.62, 10.62], [-0.87, 5.19, 11.85], [-1.59, 2.42, 11.86], [-2.5, 4.13, 12.41], [0.0, 1.39, 12.41], [-3.39, 0.37, 12.95], [-4.13, 3.08, 12.96], [-0.74, 1.16, 14.23], [-1.76, 3.89, 14.27], [-3.37, 1.98, 15.54], [-4.11, 4.69, 15.55], [0.0, 0.93, 16.09], [-2.5, 3.67, 16.09], [-0.89, 2.65, 16.63], [-1.63, 5.36, 16.64], [-3.24, 3.44, 17.91], [-4.26, 0.69, 17.95], [-0.87, 4.26, 19.23], [-1.61, 1.48, 19.23], [-2.51, 3.2, 19.77], [-0.01, 0.46, 19.77], [-3.34, 4.96, 20.21], [-4.14, 2.12, 20.36], [-0.64, 0.19, 21.63], [-1.82, 2.91, 21.64], [-3.16, 0.99, 23.17], [-3.81, 4.1, 22.62], [-5.04, 5.48, 23.55], [-2.53, 2.84, 23.48], [-0.64, 1.94, 23.61], [-1.57, 4.59, 23.94], [-4.42, 3.3, 24.67], [-6.79, 4.76, 6.86], [-8.51, 2.9, 8.11], [-9.15, 0.16, 8.17], [-4.99, 1.8, 8.81], [-7.52, 4.57, 8.6], [-5.96, 3.46, 9.19], [-6.63, 0.79, 9.2], [-8.17, 4.37, 10.48], [-9.21, 1.62, 10.62], [-5.87, 5.19, 11.85], [-6.59, 2.42, 11.86], [-7.5, 4.13, 12.41], [-5.0, 1.39, 12.41], [-8.39, 0.37, 12.95], [-9.13, 3.08, 12.96], [-5.74, 1.16, 14.23], [-6.76, 3.89, 14.27], [-8.37, 1.98, 15.54], [-9.11, 4.69, 15.55], [-5.0, 0.93, 16.09], [-7.5, 3.67, 16.09], [-5.89, 2.65, 16.63], [-6.63, 5.36, 16.64], [-8.24, 3.44, 17.91], [-9.26, 0.69, 17.95], [-5.87, 4.26, 19.23], [-6.61, 1.48, 19.23], [-7.52, 3.22, 19.75], [-5.01, 0.45, 19.77], [-8.36, 4.98, 20.22], [-9.14, 2.16, 20.31], [-5.67, 0.06, 21.59], [-6.78, 3.21, 21.61], [-8.26, 1.1, 22.77], [-8.91, 3.91, 22.65], [-9.77, 5.48, 23.51], [-7.44, 2.77, 23.42], [-5.59, 1.88, 23.19], [-7.02, 4.8, 24.26], [-9.14, 3.33, 24.91], [-7.71, 3.01, 43.55], [-5.47, 4.79, 42.97], [-2.91, 3.32, 43.12], [-0.35, 4.7, 43.08], [-7.23, 4.96, 43.28], [-4.72, 3.16, 43.2], [-2.09, 4.86, 43.49], [-9.65, 3.07, 43.2], [-2.73, 0.39, 41.85], [-0.3, 2.21, 41.71], [-7.83, 0.35, 41.75], [-5.3, 2.18, 41.7], [-2.2, 2.36, 41.71], [-9.78, 0.36, 41.69], [-7.16, 2.09, 41.83], [-4.8, 0.37, 41.65], [-7.77, 3.08, 40.15], [-5.37, 4.97, 40.05], [-2.82, 3.15, 40.09], [-0.3, 4.93, 40.06], [-7.27, 5.08, 40.1], [-4.78, 3.13, 40.09], [-2.16, 4.88, 40.15], [-9.83, 3.09, 40.07], [-2.78, 0.36, 38.48], [-0.38, 2.24, 38.48], [-7.83, 0.41, 38.48], [-5.29, 2.2, 38.48], [-2.28, 2.34, 38.48], [-9.77, 0.4, 38.48], [-7.14, 2.12, 38.48], [-4.85, 0.36, 38.48], [-7.78, 3.1, 36.86], [-5.38, 4.99, 36.86], [-2.83, 3.15, 36.86], [-0.29, 4.95, 36.86], [-7.28, 5.08, 36.86], [-4.77, 3.14, 36.86], [-2.14, 4.86, 36.86], [-9.85, 3.1, 36.86], [-2.78, 0.36, 35.24], [-0.38, 2.24, 35.24], [-7.83, 0.41, 35.24], [-5.29, 2.2, 35.24], [-2.28, 2.34, 35.24], [-9.77, 0.4, 35.24], [-7.14, 2.12, 35.24], [-4.85, 0.36, 35.24], [-7.78, 3.1, 33.61], [-5.38, 4.99, 33.61], [-2.83, 3.15, 33.61], [-0.29, 4.95, 33.61], [-7.28, 5.08, 33.61], [-4.77, 3.14, 33.61], [-2.14, 4.86, 33.61], [-9.85, 3.1, 33.61], [-2.78, 0.36, 31.99], [-0.38, 2.24, 31.99], [-7.83, 0.41, 31.99], [-5.29, 2.2, 31.99], [-2.28, 2.34, 31.99], [-9.77, 0.4, 31.99], [-7.14, 2.12, 31.99], [-4.85, 0.36, 31.99], [-7.75, 3.1, 30.33], [-5.37, 4.99, 30.38], [-2.85, 3.15, 30.37], [-0.29, 4.94, 30.38], [-7.26, 5.09, 30.36], [-4.79, 3.14, 30.39], [-2.16, 4.86, 30.35], [-9.82, 3.11, 30.41], [-2.74, 0.36, 28.7], [-0.36, 2.24, 28.82], [-7.82, 0.4, 28.74], [-5.29, 2.19, 28.78], [-2.25, 2.34, 28.77], [-9.77, 0.39, 28.77], [-7.17, 2.13, 28.64], [-4.81, 0.36, 28.78], [-7.81, 3.1, 26.97], [-5.28, 4.95, 27.15], [-2.78, 3.15, 27.14], [-0.25, 4.95, 27.13], [-7.18, 5.05, 27.15], [-4.72, 3.12, 27.24], [-2.12, 4.88, 27.01], [-9.85, 3.11, 27.27], [-2.66, 0.28, 25.3], [-0.3, 2.2, 25.63], [-7.74, 0.38, 25.6], [-5.19, 2.12, 25.7], [-2.18, 2.3, 25.54], [-9.59, 0.46, 25.6], [-7.0, 2.07, 25.31], [-4.67, 0.37, 25.59]], "largest_force_eV_per_A": 0.015}, "notes_on_the_results": {"warnings": ["ZnSnF₆'s bare levels, and so the dipole, are those of its partly filled plane, and may be far from a real surface's. So may the line-up, where the crystals hardly bond.", "The joined cell has rearranged, moving an atom of F in ZnSnF₆ by 1.5 Å, and another search could end elsewhere."]}, "run_times": ["structure search with the learned potential PET-MAD and D3 (176 atoms): 502 s on 16 vCPUs (AMD EPYC).", "r²SCAN+rVV10 potentials and edges of a bulk crystal in our DFT code, 2 runs (8 atoms): 4 s each on 16 vCPUs (AMD EPYC).", "HSE06 band edges of a bulk crystal in our DFT code, 2 runs (8 atoms): 8 to 13 s each on 16 vCPUs (AMD EPYC).", "r²SCAN+rVV10 relaxation of a slab in our DFT code, 3 runs (80 to 176 atoms): 58 to 553 s each on 16 vCPUs (Intel Xeon).", "r²SCAN+rVV10 single point of a slab in our DFT code, 3 runs (80 to 176 atoms): 22 to 161 s each on 16 vCPUs (AMD EPYC, Intel Xeon)."]}